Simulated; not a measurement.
{"material": "I4/mmm TaNi₂(001) on Cmc2₁ Cs₂Se₃(010)", "family": "metals on semiconductors and insulators", "design": {"substrate": "Cs2Se3", "film": "TaNi2", "fit": 1}, "method": "Our DFT code. r²SCAN+rVV10 with PAW at 480 eV and a dipole correction, on two stoichiometric slabs that meet at one interface, in vacuum. A metal's slab is about 12 Å thick, and another's about 18 to 22 Å, or less in the densest crystals. The learned potential PET-MAD, with D3, thins the strained film, relaxes each slab's far face, and searches the placings of a few stored endings. It moves a magnetic metal, and some other magnets, only as a whole, and those thin as a usual metal does. For up to three pairs of endings, DFT then relaxes up to 6 Å on each side of the interface, with the rest of the film rigid, and the same atoms of each slab alone. The values are those of the pair with the highest work of separation less the cost of its two cuts, which is the potential's less what the bare slabs gain in DFT. Band edges are the unstrained bulk crystals' in HSE06, plus spin–orbit shifts from r²SCAN in VASP where an element is as heavy as Cu (in a magnet, only with Se, Br, Te or I). They are lined up by the atoms' potentials in each slab's middle, and followed to the interface along any field there. Where a metal's carriers enter r²SCAN's own bands, they are read just behind the relaxed atoms. The crystals were relaxed once beforehand in VASP's r²SCAN+rVV10, and PET-MAD ranked their faces.", "check_against_measurements": {"summary": "The barriers were compared with published measurements on 249 pairs, whatever face was measured and with a pair's two barriers related by its measured gap, and were 0.45 eV off for electrons and 0.53 for holes (root mean square), with the largest misses on wide gaps. Their differences between two substrates under one metal beat predicting none, though for electrons only narrowly without the gaps of over 5 eV, but those between two metals on one substrate didn't: they were 0.44 eV off against 0.38, though 70% of those measured at 0.2 eV or more had the right sign. The works were compared with those of 62 pairs, mostly from liquid drops on ceramics or glass and then raised by 28% (the median by which the solid metals' calculated surface energies exceed their liquids' measured surface tensions), and were 0.76 J/m² too high on average, most of all on nitrides, SiC and diamond, and their differences were worse than predicting none (1.04 against 0.54 J/m²). The dipole is unchecked. Where two metals' barriers were calculated to differ by 0.65 eV or more, the measured difference was typically a third of that, so a ranking of metals is the calculation's, and may not hold in real contacts. The 25 electron barriers that were calculated at 0.6 eV or less, with 1.5 eV or more for holes, were 0.5 eV too low on average. About a fifth of the library was added after this comparison: most of its magnets, ordered alloys and semimetals, every crystal of over 24 atoms, and those with Pr, Nd or a noble gas. Eleven electron barriers with those metals, seven of them Cr's, were then 0.77 eV off, or 0.43 without Cr on BN, which was 2.2 eV too low. Three more were stopped unfinished.", "properties": {"electron barrier": {"bar": "missed, with an error in a change of substrate of 0.63 eV, against a bar of 0.40 and 1.31 for predicting no change", "least_change_taken_as_resolved": "0.65 eV"}, "hole barrier": {"bar": "missed, with an error in a change of substrate of 0.80 eV, against a bar of 0.40 and 1.71 for predicting no change", "least_change_taken_as_resolved": "0.8 eV"}}, "failed": {"a barrier's change between two metals on one substrate": "an error of 0.44 eV, against a bar of 0.40 and 0.38 for predicting no change", "work of separation": "an error in a change of 1.04 J/m², against a bar of 0.45 and 0.54 for predicting no change"}}, "known_limit": "Against measurements of liquid metals on crystals with a gap, this method's works of separation did worse than predicting no change. They are those of ideal, clean faces, and can be many times the measured ones, above all on diamond, SiC and nitrides.", "no_result": "In the learned potential PET-MAD the two crystals' atoms mix at once, so the search found no abrupt interface.", "run_times": ["HSE06 band edges of a bulk crystal in our DFT code (10 atoms): 37 s on 16 vCPUs (Intel Xeon).", "r²SCAN+rVV10 potentials and edges of a bulk crystal in our DFT code (10 atoms): 11 s on 16 vCPUs (Intel Xeon)."]}